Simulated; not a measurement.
{"formula": "La5Au2Zn", "space_group": "I4/mcm", "property": "magnetic ground state among collinear orders", "method": {"name": "r²SCAN", "program": "dft", "known_error": "On metals with no moment on V to Ni or in an f shell in our tests, it told rightly whether a magnet has a net moment or is an antiferromagnet in 4 of 7, gave moments to 7 of 18 that have no magnetic order, and made weak magnets' moments several times too large. Its competing phases and elements may have used any of our builds. Put on one zero, their energies agreed within 0.13 meV per atom in nine of ten, but about one magnetic run in fifty ended in another state."}, "notes": ["The moments are spins alone, and a site's is that within a sphere whose radius is about 0.4 of its atom's shortest bond.", "A label such as La2 counts that element's sites, in the structure's order.", "The values with spin–orbit coupling rest on a further run, with no atom moved and the spins started along c. All the others leave it out.", "The polarisation is averaged over about 0.1 eV."], "caution": "Some of these results are doubtful; see the notes after them.", "values": {"magnetic_order": "ferromagnetic", "kind_of_order_is_decided_in_this_method": false, "net_moment_μB_per_formula_unit": 0.76, "magnetisation_T": 0.038, "site_moments_μB": {"La2": 0.08}, "spin_polarisation_at_fermi_level_percent": 13, "with_spin_orbit": {"net_spin_moment_μB_per_formula_unit": 0.8}, "without_it_on_the_same_k_points": {"net_spin_moment_μB_per_formula_unit": 0.83}, "list_of_orders": [{"order": "parallel spins", "energy_meV_per_magnetic_atom": 0}, {"order": "no moments", "energy_meV_per_magnetic_atom": 9.3}]}, "structure": {"cell": {"a": 8.52, "c": 12.991}, "sites": [["La", "4c", 0, 0, 0], ["La", "16l", 0.1604, 0.6604, 0.1491], ["Au", "8h", 0.369, 0.869, 0], ["Zn", "4a", 0, 0, 0.25]], "relaxed_in": "r²SCAN", "starting_structure": "a guess, made by putting other elements into a known structure and scaling its cell"}, "ground_state": {"method": "r²SCAN", "program": "dft", "energy_above_hull_meV_per_atom": 44}, "notes_on_the_results": {"notes": ["By their coarse meshes of k-points, the list's energies can be several meV off.", "The crystal's relaxation moved far from the starting structure.", "The magnetic order is undecided, since a rougher run with opposed spins, which are slight within the atomic spheres, ended near or below parallel spins and wasn't followed up. The values are for the lowest of the other states. DFT often gives a metal weak moments that the real one lacks, so this one's may not be real.", "No state is clearly lower than this one, of those found from seven collinear starts. The list's distances and energies, per magnetic atom, are from rougher runs with fewer k-points, on the structure relaxed from parallel spins. With the full k-points, and relaxed only where that promised a gain, the best other state lies 9.5 meV per magnetic atom higher. One rougher run, whose opposed spins are slight within the atomic spheres, ended 2.5 meV per magnetic atom above parallel spins, and isn't counted among the other states. So parallel spins may lead by less or not at all. The atoms that count as magnetic here are 4/5 of the La."]}}